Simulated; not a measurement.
{"material": "I-42m Cu₂ZnGeSe₄(001) on Pa-3 SrN₂O₆(100)", "family": "junctions of semiconductors and insulators", "design": {"substrate": "SrN2O6", "film": "Cu2ZnGeSe4", "fit": 1}, "method": "One abrupt interface between two stoichiometric slabs in vacuum, at 0 K, with the film strained to the substrate. Indices are on the axes of each space group's standard setting. Each crystal was relaxed beforehand in r²SCAN+rVV10 in VASP. The learned potential PET-MAD ranked its faces and endings, and with D3 chose the arrangement, and but for magnetic metals and some other magnets set the film's thinning and inner displacements and each slab's far face, which DFT holds as they are. r²SCAN+rVV10 in our DFT code (PAW, 480 eV, dipole correction) relaxed up to 6 Å on each side of the interface, and the same atoms of each slab alone, for up to three pairs of endings. The values are those of the pair with the highest work of separation less the cost of its two cuts, which is the potential's less what the bare slabs gain in DFT. Band edges are those of the unstrained bulk crystals in HSE06, plus any spin–orbit shift from r²SCAN in VASP, lined up by the atoms' potentials in each slab's middle, and followed to the interface along any field there.", "check_against_measurements": {"summary": "The valence offsets were compared with published measurements on 103 pairs, whatever face was measured, and the conduction offsets on 40, many of them derived from measured gaps. They were 0.91 and 0.93 eV off (root mean square). Half of the valence offsets were within 0.38 eV, but 19 missed by over 1 eV, and the worst by 3.9 eV. Sorted afterwards, those with a face that is said to be made neutral by a partly filled plane, or with a warning of a field, did no better than predicting no change, and those with a gap of over 6 eV were about 1.2 eV off. The work and the dipole are unchecked. About a fifth of the library was added after this comparison: most of its magnets, ordered alloys and semimetals, every crystal of over 24 atoms, and those with Pr, Nd or a noble gas.", "properties": {"valence offset": {"bar": "missed, with a mean error in a change of 0.92 eV, against a bar of 0.35 and 1.76 for predicting no change", "least_change_taken_as_resolved": "0.95 eV"}, "conduction offset": {"bar": "missed, with a mean error in a change of 0.70 eV, against a bar of 0.35 and 1.42 for predicting no change", "least_change_taken_as_resolved": "0.95 eV"}}}, "warnings": ["Only those faces of SrN₂O₆ that have small cells were tried, so it may have one of lower energy.", "Nothing tests how far the two crystals would react in time, or whether this interface could be grown. Other faces, endings or oxygen contents can give very different values."], "caution": "Some of these results are doubtful; see the notes after them.", "substrate": {"formula": "SrN2O6", "space_group": "Pa-3", "lattice_lengths_A": [7.684, 7.684, 7.684], "face": "(100)", "cells_in_the_ending": 1, "outer_planes_before_relaxing": "O₄, N₂ at 0.5 Å, Sr₂O₂ at 1.7 Å, O₂ at 1.9 Å", "on_the_relaxed_bare_face": "each element's outermost atom lies at a depth of 0.0 Å for O, 0.6 Å for N and 1.9 Å for Sr", "hse06_gap_eV": 5.78, "r2scan_rvv10_gap_without_spin_orbit_coupling_eV": 4.31, "spin_orbit_coupling_included": true, "bare_ionisation_energy_eV": 9.63, "bare_electron_affinity_eV": 3.85}, "film": {"formula": "Cu2ZnGeSe4", "space_group": "I-42m", "lattice_lengths_A": [5.562, 5.562, 11.136], "face": "(001)", "cells_in_the_ending": 1, "outer_planes_before_relaxing": "Cu, Se₂ at 1.3 Å, ZnGe at 2.8 Å (the cut goes through a plane of Cu₂, and leaves it partly filled, with Cu)", "on_the_relaxed_bare_face": "each element's outermost atom lies at a depth of 0.0 Å for Cu, 0.2 Å for Se, 1.7 Å for Zn and 1.7 Å for Ge", "note": "The lattice lengths are the unstrained crystal's, and the bare levels the strained film's.", "hse06_gap_eV": 0.8, "r2scan_rvv10_gap_without_spin_orbit_coupling_eV": 0.11, "spin_orbit_coupling_included": true, "bare_ionisation_energy_eV": 5.12, "bare_electron_affinity_eV": 4.32}, "fit": "2 cells of Cu₂ZnGeSe₄(001) on 1 of SrN₂O₆(100), with [1-10] along [010], in 59.0 Å² and 154 atoms; the film is strained by −2.3% and −2.3% in the plane and +2.9% along its normal", "values": {"valence_offset_eV": 4.7, "conduction_offset_eV": -0.28, "work_of_separation_J_per_m2": 0.22, "shortest_distance_across_A": 2.39, "interface_dipole_eV": 0.19, "alignment": "straddling (type I), with the lower conduction edge in Cu₂ZnGeSe₄ and the higher valence edge in Cu₂ZnGeSe₄"}, "standard_errors": {}, "definitions": {"valence_offset_eV": "The film's valence edge less the substrate's.", "conduction_offset_eV": "The film's conduction edge less the substrate's.", "work_of_separation_J_per_m2": "The energy to part the interface into two relaxed slabs, with the film still strained.", "shortest_distance_across_A": "The shortest distance between an atom of the substrate and one of the film.", "interface_dipole_eV": "How far joining raises the film's levels against the substrate's, from where a common vacuum level puts them."}, "search": ["the learned potential PET-MAD, with D3's dispersion, relaxed 32 placings, and has a work of separation of 0.39 J/m² for this one", "SrN₂O₆ ends, before relaxing and in one cell of its face, in O₄, N₂ at 0.5 Å, Sr₂O₂ at 1.7 Å, O₂ at 1.9 Å", "Cu₂ZnGeSe₄ ends, before relaxing and in one cell of its face, in Cu, Se₂ at 1.3 Å, ZnGe at 2.8 Å (the cut goes through a plane of Cu₂, and leaves it partly filled, with Cu)"], "other_endings": [], "bonding": "shortest distance across 2.39 Å (Cu–O, the film's atom first); contacts within 1.17 times their covalent radii and 0.7 Å of both atoms' shortest: none", "structure": {"cell_A": [[7.684, 0.0, 0.0], [0.0, 7.684, 0.0], [0.0, 0.0, 56.0]], "symbols": "O O O O N N O O Sr Sr O O N N O O O O O O O O N N O O Sr Sr O O N N O O O O O O O O N N O O Sr Sr O O N N O O O O O O O O N N O O Sr Sr O O N N O O O O O O O O N N O O Sr Sr O O N N O O O O Cu Se Se Zn Ge Se Se Cu Cu Se Se Zn Ge Se Se Cu Cu Se Se Zn Ge Se Se Cu Cu Se Se Zn Ge Se Se Cu Cu Se Se Zn Ge Se Se Cu Cu Se Se Zn Ge Se Se Cu Cu Se Se Zn Ge Se Se Cu Cu Se Se Zn Ge Se Se Cu", "substrate_atoms": 90, "positions_from_the_learned_potential_A": [[5.63, 3.28, 6.89], [5.9, 7.11, 6.89], [7.39, 2.01, 7.13], [4.14, 5.86, 7.13], [5.25, 6.26, 7.51], [6.28, 2.42, 7.5], [5.74, 5.78, 8.59], [5.79, 1.94, 8.59], [7.62, 0.01, 8.83], [3.91, 3.85, 8.83], [2.25, 1.55, 8.8], [1.59, 5.4, 8.81], [2.69, 1.15, 9.91], [1.15, 4.99, 9.91], [0.22, 5.59, 10.48], [3.62, 1.75, 10.47], [1.66, 3.98, 10.45], [2.17, 0.14, 10.45], [5.99, 0.17, 10.94], [5.53, 4.0, 10.95], [4.03, 5.57, 10.99], [7.5, 1.72, 10.99], [5.05, 5.03, 11.48], [6.48, 1.19, 11.47], [5.59, 5.52, 12.49], [5.94, 1.68, 12.49], [0.0, 3.84, 12.66], [3.84, 0.0, 12.66], [2.1, 2.17, 12.83], [1.74, 6.01, 12.83], [2.65, 2.65, 13.86], [1.2, 6.49, 13.86], [3.67, 2.1, 14.34], [0.17, 5.94, 14.34], [1.68, 7.52, 14.4], [2.17, 3.67, 14.4], [6.01, 3.67, 14.76], [5.52, 7.52, 14.76], [7.52, 2.1, 14.83], [4.01, 5.94, 14.83], [5.04, 6.49, 15.31], [6.49, 2.65, 15.31], [5.59, 6.01, 16.33], [5.94, 2.17, 16.33], [0.0, 0.0, 16.5], [3.84, 3.84, 16.5], [2.1, 1.68, 16.67], [1.74, 5.52, 16.67], [2.65, 1.2, 17.7], [1.2, 5.04, 17.7], [0.17, 5.59, 18.18], [3.67, 1.74, 18.18], [1.68, 4.01, 18.25], [2.17, 0.17, 18.25], [6.01, 0.17, 18.6], [5.52, 4.01, 18.6], [4.01, 5.59, 18.67], [7.52, 1.74, 18.67], [5.04, 5.04, 19.15], [6.49, 1.2, 19.15], [5.59, 5.52, 20.18], [5.94, 1.68, 20.18], [0.0, 3.84, 20.34], [3.84, 0.0, 20.34], [2.1, 2.16, 20.58], [1.73, 6.0, 20.58], [2.63, 2.64, 21.6], [1.21, 6.47, 21.6], [3.65, 2.1, 22.1], [0.19, 5.93, 22.1], [1.69, 7.5, 22.14], [2.15, 3.66, 22.14], [6.03, 3.69, 22.63], [5.47, 7.52, 22.62], [7.45, 2.05, 22.58], [4.05, 5.89, 22.58], [4.97, 6.5, 23.15], [6.53, 2.67, 23.16], [5.41, 6.1, 24.26], [6.1, 2.27, 24.28], [7.68, 7.63, 24.13], [3.83, 3.8, 24.16], [1.9, 1.91, 24.45], [1.93, 5.74, 24.49], [2.32, 1.41, 25.52], [1.47, 5.24, 25.55], [0.33, 5.63, 25.95], [3.45, 1.79, 25.96], [2.11, 4.39, 26.17], [1.64, 0.58, 26.13], [3.8, 5.26, 49.11], [5.99, 5.35, 48.88], [5.46, 1.35, 48.88], [5.72, 3.35, 47.45], [1.87, 3.35, 47.37], [3.78, 3.37, 45.92], [7.66, 3.34, 45.92], [3.79, 1.44, 44.53], [3.79, 5.28, 44.53], [5.71, 1.46, 43.13], [5.7, 5.25, 43.14], [1.87, 3.35, 41.67], [5.71, 3.35, 41.67], [7.6, 3.36, 40.19], [3.82, 3.36, 40.19], [3.79, 5.28, 38.8], [3.79, 1.44, 38.8], [5.71, 5.3, 37.41], [5.7, 1.4, 37.41], [5.71, 3.35, 35.94], [1.87, 3.35, 35.94], [3.76, 3.36, 34.47], [7.66, 3.36, 34.46], [3.78, 1.44, 33.07], [3.79, 5.28, 33.04], [5.7, 1.47, 31.69], [5.74, 5.24, 31.69], [1.89, 3.37, 30.1], [5.73, 3.35, 30.2], [7.57, 3.13, 28.7], [3.9, 3.62, 28.72], [0.01, 5.29, 28.06], [7.65, 1.41, 49.11], [2.15, 1.51, 48.88], [1.61, 5.2, 48.88], [1.87, 7.19, 47.45], [5.72, 7.19, 47.37], [7.62, 7.21, 45.92], [3.81, 7.19, 45.92], [7.63, 5.28, 44.53], [7.63, 1.44, 44.53], [1.87, 5.3, 43.13], [1.86, 1.4, 43.14], [5.71, 7.19, 41.67], [1.87, 7.2, 41.67], [3.76, 7.2, 40.19], [7.66, 7.2, 40.19], [7.63, 1.44, 38.8], [7.63, 5.28, 38.8], [1.87, 1.46, 37.41], [1.86, 5.25, 37.41], [1.87, 7.19, 35.94], [5.71, 7.2, 35.94], [7.6, 7.2, 34.47], [3.82, 7.2, 34.46], [7.65, 5.28, 33.07], [7.65, 1.44, 33.04], [1.86, 5.3, 31.66], [1.89, 1.44, 31.66], [5.69, 7.19, 30.19], [1.86, 7.21, 30.21], [3.72, 6.99, 28.75], [7.66, 7.43, 28.78], [3.72, 1.46, 28.07]], "relaxed_positions_A": [[5.63, 3.28, 6.89], [5.9, 7.11, 6.89], [7.39, 2.01, 7.13], [4.14, 5.86, 7.13], [5.25, 6.26, 7.51], [6.28, 2.42, 7.5], [5.74, 5.78, 8.59], [5.79, 1.94, 8.59], [7.62, 0.01, 8.83], [3.91, 3.85, 8.83], [2.25, 1.55, 8.8], [1.59, 5.4, 8.81], [2.69, 1.15, 9.91], [1.15, 4.99, 9.91], [0.22, 5.59, 10.48], [3.62, 1.75, 10.47], [1.66, 3.98, 10.45], [2.17, 0.14, 10.45], [5.99, 0.17, 10.94], [5.53, 4.0, 10.95], [4.03, 5.57, 10.99], [7.5, 1.72, 10.99], [5.05, 5.03, 11.48], [6.48, 1.19, 11.47], [5.59, 5.52, 12.49], [5.94, 1.68, 12.49], [0.0, 3.84, 12.66], [3.84, 0.0, 12.66], [2.1, 2.17, 12.83], [1.74, 6.01, 12.83], [2.65, 2.65, 13.86], [1.2, 6.49, 13.86], [3.67, 2.1, 14.34], [0.17, 5.94, 14.34], [1.68, 7.52, 14.4], [2.17, 3.67, 14.4], [6.01, 3.67, 14.76], [5.52, 7.52, 14.76], [7.52, 2.1, 14.83], [4.01, 5.94, 14.83], [5.04, 6.49, 15.31], [6.49, 2.65, 15.31], [5.59, 6.01, 16.33], [5.94, 2.17, 16.33], [0.0, 0.0, 16.5], [3.84, 3.84, 16.5], [2.1, 1.68, 16.67], [1.74, 5.52, 16.67], [2.65, 1.2, 17.7], [1.2, 5.04, 17.7], [0.17, 5.59, 18.18], [3.67, 1.74, 18.18], [1.68, 4.01, 18.25], [2.17, 0.17, 18.25], [6.01, 0.17, 18.6], [5.52, 4.01, 18.6], [4.01, 5.59, 18.67], [7.52, 1.74, 18.67], [5.04, 5.04, 19.15], [6.49, 1.2, 19.15], [5.59, 5.52, 20.18], [5.94, 1.68, 20.18], [0.0, 3.84, 20.34], [3.84, 0.0, 20.34], [2.11, 2.16, 20.55], [1.74, 6.01, 20.55], [2.64, 2.65, 21.57], [1.2, 6.49, 21.57], [3.66, 2.1, 22.06], [0.18, 5.95, 22.05], [1.68, 7.51, 22.11], [2.16, 3.67, 22.1], [6.04, 3.7, 22.54], [5.47, 7.53, 22.54], [7.46, 2.07, 22.5], [4.04, 5.91, 22.51], [4.97, 6.52, 23.08], [6.53, 2.67, 23.07], [5.42, 6.11, 24.18], [6.08, 2.25, 24.17], [7.69, 7.66, 24.18], [3.82, 3.82, 24.2], [1.89, 1.92, 24.39], [1.92, 5.72, 24.41], [2.4, 1.37, 25.41], [1.39, 5.19, 25.45], [0.26, 5.58, 25.81], [3.54, 1.74, 25.8], [2.02, 4.31, 26.06], [1.77, 0.48, 26.01], [3.8, 5.26, 49.04], [5.99, 5.35, 48.81], [5.45, 1.36, 48.81], [5.71, 3.36, 47.38], [1.87, 3.36, 47.31], [3.77, 3.37, 45.85], [7.65, 3.35, 45.85], [3.78, 1.44, 44.46], [3.78, 5.28, 44.47], [5.7, 1.46, 43.07], [5.7, 5.25, 43.07], [1.86, 3.36, 41.6], [5.71, 3.36, 41.6], [7.6, 3.36, 40.13], [3.81, 3.36, 40.13], [3.78, 5.28, 38.73], [3.78, 1.44, 38.74], [5.7, 5.31, 37.34], [5.7, 1.41, 37.34], [5.71, 3.36, 35.87], [1.86, 3.36, 35.87], [3.76, 3.36, 34.4], [7.66, 3.36, 34.4], [3.77, 1.44, 33.02], [3.78, 5.28, 32.99], [5.68, 1.45, 31.64], [5.73, 5.25, 31.64], [1.86, 3.37, 30.07], [5.72, 3.35, 30.17], [7.55, 3.12, 28.64], [3.88, 3.63, 28.65], [-0.06, 5.29, 28.16], [7.64, 1.42, 49.04], [2.14, 1.51, 48.81], [1.61, 5.2, 48.81], [1.87, 7.2, 47.38], [5.71, 7.2, 47.31], [7.61, 7.21, 45.85], [3.81, 7.19, 45.85], [7.62, 5.28, 44.46], [7.62, 1.44, 44.47], [1.86, 5.31, 43.07], [1.86, 1.41, 43.07], [5.71, 7.2, 41.6], [1.86, 7.2, 41.6], [3.76, 7.2, 40.13], [7.66, 7.2, 40.13], [7.62, 1.44, 38.73], [7.62, 5.28, 38.74], [1.86, 1.46, 37.34], [1.86, 5.25, 37.34], [1.86, 7.2, 35.87], [5.71, 7.2, 35.87], [7.6, 7.2, 34.4], [3.81, 7.2, 34.4], [7.64, 5.28, 33.02], [7.63, 1.44, 32.99], [1.85, 5.3, 31.61], [1.88, 1.44, 31.61], [5.68, 7.19, 30.13], [1.86, 7.21, 30.16], [3.72, 6.96, 28.66], [7.65, 7.46, 28.69], [3.78, 1.45, 28.18]], "largest_force_eV_per_A": 0.071}, "notes_on_the_results": {"known_limit": "Our DFT code often warns that a k-mesh, which is shifted off Γ, lacks the crystal's symmetry. For 107 bulk crystals with that warning, the HSE06 gaps were within 0.1 eV of VASP's. Its effect on the slabs is untested. ", "warnings": ["Cu₂ZnGeSe₄'s bare levels, and so the dipole, are those of its partly filled plane, and may be far from a real surface's. So may the line-up, where the crystals hardly bond."]}, "run_times": ["structure search with the learned potential PET-MAD and D3 (154 atoms): 692 s on 16 vCPUs (AMD EPYC).", "r²SCAN+rVV10 potentials and edges of a bulk crystal in our DFT code, 2 runs (8 to 36 atoms): 6 to 9 s each on 16 vCPUs (AMD EPYC, Intel Xeon).", "HSE06 band edges of a bulk crystal in our DFT code (36 atoms): 16 s on 60 vCPUs (AMD EPYC).", "HSE06 band edges of a bulk crystal in our DFT code (8 atoms): 12 s on 16 vCPUs (AMD EPYC).", "r²SCAN+rVV10 relaxation of a slab in our DFT code, 3 runs (64 to 154 atoms): 51 to 844 s each on 16 vCPUs (AMD EPYC, Intel Xeon).", "r²SCAN+rVV10 single point of a slab in our DFT code, 3 runs (64 to 154 atoms): 67 to 340 s each on 16 vCPUs (AMD EPYC)."]}